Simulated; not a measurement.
{"formula": "Na9AcSi4S12", "space_group": "C2", "property": "Bader charges", "method": {"name": "r²SCAN, with Bader's analysis of the density", "program": "our DFT code", "known_error": "In our tests on over 100 crystals, our DFT code's and VASP's mean charges of an element differed by 0.01 e in the median, and by about 0.3 e at most, in perchlorates, where our DFT code's match a calculation with all the electrons."}, "notes": ["A Bader charge is not an oxidation state: in a salt it's usually smaller, and in an alloy it also counts how the atoms share the space.", "Our own script averages the atoms' charges, and gives any maximum of the density on a bond between two like atoms of a non-metal or metalloid to those atoms.", "The values leave out spin–orbit coupling.", "The remaining notes are on the crystal's structure and ground state.", "The gap in r²SCAN is typically 20 to 30% too narrow, by our tests."], "structure": {"cell": {"a": 14.776, "b": 11.685, "c": 6.795, "beta": 98.71}, "sites": [["Na", "2a", 0, 0, 0], ["Na", "2a", 0, 0.3143, 0], ["Na", "2b", 0, 0.8494, 0.5], ["Na", "4c", 0.2421, 0.1672, 0.2266], ["Na", "4c", 0.244, 0.9889, 0.7487], ["Na", "4c", 0.2478, 0.8427, 0.2478], ["Ac", "2b", 0, 0.5023, 0.5], ["Si", "4c", 0.0797, 0.1625, 0.53], ["Si", "4c", 0.0794, 0.6702, 0.0247], ["S", "4c", 0.1258, 0.0166, 0.3869], ["S", "4c", 0.123, 0.5135, 0.8964], ["S", "4c", 0.1248, 0.8167, 0.8873], ["S", "4c", 0.1246, 0.6681, 0.3407], ["S", "4c", 0.1246, 0.1667, 0.8408], ["S", "4c", 0.1234, 0.3179, 0.3912]], "relaxed_in": "r²SCAN", "starting_structure": "a guess, made by putting other elements into another crystal's structure, and relaxing or resizing it with learned potentials"}, "values": {"mean_charges_e": {"Na": 0.87, "Ac": 2.12, "Si": 2.0, "S": -1.49}, "mean_basin_volumes_Å3": {"Na": 9.6, "Ac": 25.1, "Si": 8.9, "S": 36.1}}, "ground_state": {"method": "r²SCAN", "program": "our DFT code", "energy_above_hull_meV_per_atom": 0, "magnetic_order": "none"}, "run_times": {"this_property": ["Our DFT code, r²SCAN single point with Bader charges (26 atoms, 75 k-points): 39 s on 16 vCPUs (Intel Xeon)."]}}